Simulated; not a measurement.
{"formula": "Sc12Os3Br16", "space_group": "P-1", "property": "orbital make-up of the electronic states", "method": {"name": "r²SCAN+rVV10, with Löwdin's projections of the states", "program": "our DFT code", "known_error": "In our tests on 61 crystals, our DFT code and VASP agreed within 0.05 eV on a centre and 1 point on a share nine times in ten, but another choice of orbitals often changes a share by 10 to 60% of itself, and typically moves a centre by 0.1 eV, or by 0.3 for an early metal's d and 0.7 for a metal's p."}, "notes": ["Our DFT code projects the states on free atoms' orbitals, made orthogonal by Löwdin's method, and our own script averages over energy, so counts and shares are approximate.", "A shell's centre is the mean energy of the middle 80% of its filled states, over all its element's atoms, and its marks are the means around their 10% and 90% points. Its count includes its share of the bonds, so a formally empty shell has one too.", "Energies are from the valence-band top, and states are counted down to −12 eV, or −17 for Sc 3d and Br 4p. A shell may have gaps between its marks, so its centre is a mean and needn't be a level. Weight in a distant band can pull a mark far out, and the centre too.", "The shares of the highest filled and the lowest empty state are means over any states that are degenerate with them. Those within 0.3 eV can differ, since a flatter band nearby can outweigh that state.", "The rest of the states lies in shells that aren't named, such as most elements' outer s, or in no orbital, as between the atoms. Most metals' empty p shells aren't projected on, so their neighbours' counts and shares take in part of that weight.", "The d shell of Sc is wide enough to take in part of the neighbours' states, so its weight in the filled states can be too high.", "These states are calculated without spin–orbit coupling, which would split Br 4p and Os 5d.", "The remaining notes are on the crystal's structure and ground state.", "r²SCAN+rVV10 can choose the wrong magnetic order, or give one to a crystal that really has none."], "caution": "The crystal's structure or ground state is in some doubt; see the notes after the results.", "values": {"filled_shells": {"Sc 3d": {"electrons_per_atom": 1.8, "centre_eV": -2.6, "lower_mark_eV": -6.5, "upper_mark_eV": -0.2}, "Os 5d": {"electrons_per_atom": 7.1, "centre_eV": -2.13, "lower_mark_eV": -3.4, "upper_mark_eV": -1.1}, "Br 4p": {"electrons_per_atom": 5.4, "centre_eV": -4.31, "lower_mark_eV": -5.4, "upper_mark_eV": -3.0}}, "shares_within_0.3_eV_of_the_valence_band_top_percent": {"Sc 3d": 64, "Br 4p": 9, "Os 5d": 2, "the rest": 25}, "shares_within_0.3_eV_of_the_conduction_band_bottom_percent": {"Sc 3d": 74, "Br 4p": 8, "Os 5d": 1, "the rest": 17}, "shares_of_the_highest_filled_state_percent": {"Sc 3d": 62, "Br 4p": 12, "Os 5d": 1, "the rest": 25}, "shares_of_the_lowest_empty_state_percent": {"Sc 3d": 74, "Br 4p": 6, "Os 5d": 2, "the rest": 18}, "other_spins_edge_below_the_valence_band_top_eV": 0.05, "other_spins_edge_above_the_conduction_band_bottom_eV": 0.78, "top_and_bottom_have_opposite_spins": false}, "structure": {"cell": {"a": 9.005, "b": 10.489, "c": 11.153, "alpha": 116.7, "beta": 102.26, "gamma": 102.1}, "sites": [["Sc", "2i", 0.0729, 0.7445, 0.8446], ["Sc", "2i", 0.1341, 0.0374, 0.8117], ["Sc", "2i", 0.2202, 0.9621, 0.1876], ["Sc", "2i", 0.2816, 0.2562, 0.1549], ["Sc", "2i", 0.3974, 0.843, 0.7531], ["Sc", "2i", 0.4543, 0.7902, 0.0231], ["Os", "1a", 0, 0, 0], ["Os", "2i", 0.3379, 1.0002, 0.9987], ["Br", "2i", 0.0687, 0.7439, 0.5962], ["Br", "2i", 0.0767, 0.9125, 0.3548], ["Br", "2i", 0.1655, 0.6548, 0.0351], ["Br", "2i", 0.2003, 0.499, 0.2964], ["Br", "2i", 0.3151, 0.3428, 0.9569], ["Br", "2i", 0.3313, 0.5682, 0.7374], ["Br", "2i", 0.4034, 0.2572, 0.4036], ["Br", "2i", 0.4466, 0.0639, 0.6836]], "relaxed_in": "r²SCAN+rVV10", "starting_structure": "a guess, made by putting other elements into another crystal's structure, and relaxing or resizing it with learned potentials"}, "ground_state": {"method": "r²SCAN+rVV10", "program": "our DFT code", "energy_above_hull_meV_per_atom": 32, "magnetic_order": "ferrimagnetic", "kind_of_order_is_decided_in_this_method": false}, "notes_on_the_results": {"notes": ["The remaining notes are on the crystal's structure and ground state.", "The magnetic order is undecided, since the lowest states are too close to rank with confidence.", "The ground state's band edges weren't searched for again with spin–orbit coupling, so its gap with that may be too wide.", "In r²SCAN+rVV10, a gap as narrow as this crystal's is often half the real one, or less."]}, "run_times": {"this_property": ["Our DFT code, r²SCAN+rVV10 single point with density of states (31 atoms, 4×4×4 k-mesh, 294-point k-mesh for the density of states, spin-polarised): 11 min on 16 vCPUs (Intel Xeon)."]}}